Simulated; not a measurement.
{"material": "P4/nmm LaOCl(001) on F-43m VFeSb(100)", "family": "junctions of semiconductors and insulators", "design": {"substrate": "VFeSb", "film": "LaOCl", "fit": 1}, "method": "One abrupt interface between two stoichiometric slabs in vacuum, at 0 K, with the film strained to the substrate. Indices are on the axes of each space group's standard setting. Each crystal was relaxed beforehand in r²SCAN+rVV10 in VASP. The learned potential PET-MAD ranked its faces and endings, and with D3 chose the arrangement, and but for magnetic metals and some other magnets set the film's thinning and inner displacements and each slab's far face, which DFT holds as they are. r²SCAN+rVV10 in our DFT code (PAW, 480 eV, dipole correction) relaxed up to 6 Å on each side of the interface, and the same atoms of each slab alone, for up to three pairs of endings. The values are those of the pair with the highest work of separation less the cost of its two cuts, which is the potential's less what the bare slabs gain in DFT. Band edges are those of the unstrained bulk crystals in HSE06, plus any spin–orbit shift from r²SCAN in VASP, lined up by the atoms' potentials in each slab's middle, and followed to the interface along any field there.", "check_against_measurements": {"summary": "The valence offsets were compared with published measurements on 103 pairs, whatever face was measured, and the conduction offsets on 40, many of them derived from measured gaps. They were 0.91 and 0.93 eV off (root mean square). Half of the valence offsets were within 0.38 eV, but 19 missed by over 1 eV, and the worst by 3.9 eV. Sorted afterwards, those with a face that is said to be made neutral by a partly filled plane, or with a warning of a field, did no better than predicting no change, and those with a gap of over 6 eV were about 1.2 eV off. The work and the dipole are unchecked. About a fifth of the library was added after this comparison: most of its magnets, ordered alloys and semimetals, every crystal of over 24 atoms, and those with Pr, Nd or a noble gas.", "properties": {"valence offset": {"bar": "missed, with a mean error in a change of 0.92 eV, against a bar of 0.35 and 1.76 for predicting no change", "least_change_taken_as_resolved": "0.95 eV"}, "conduction offset": {"bar": "missed, with a mean error in a change of 0.70 eV, against a bar of 0.35 and 1.42 for predicting no change", "least_change_taken_as_resolved": "0.95 eV"}}}, "known_limit": "Our DFT code often warns that a k-mesh, which is shifted off Γ, lacks the crystal's symmetry. For 107 bulk crystals with that warning, the HSE06 gaps were within 0.1 eV of VASP's. Its effect on the slabs is untested.", "warnings": ["Nothing tests how far the two crystals would react in time, or whether this interface could be grown. Other faces, endings or oxygen contents can give very different values."], "caution": "Some of these results are doubtful; see the notes after them.", "substrate": {"formula": "VFeSb", "space_group": "F-43m", "lattice_lengths_A": [5.738, 5.738, 5.738], "face": "(100)", "cells_in_the_ending": 2, "outer_planes_before_relaxing": "Fe, V₂Sb₂ at 1.4 Å, Fe₂ at 2.9 Å", "on_the_relaxed_bare_face": "each element's outermost atom lies at a depth of 0.0 Å for Fe, 0.9 Å for Sb and 1.3 Å for V", "hse06_gap_eV": 1.44, "r2scan_rvv10_gap_without_spin_orbit_coupling_eV": 0.6, "spin_orbit_coupling_included": true, "bare_ionisation_energy_eV": 4.61, "bare_electron_affinity_eV": 3.17}, "film": {"formula": "LaOCl", "space_group": "P4/nmm", "lattice_lengths_A": [4.099, 4.099, 6.889], "face": "(001)", "cells_in_the_ending": 1, "outer_planes_before_relaxing": "Cl, La at 1.3 Å, O₂ at 2.5 Å", "on_the_relaxed_bare_face": "each element's outermost atom lies at a depth of 0.0 Å for Cl, 1.4 Å for La and 2.6 Å for O", "note": "The lattice lengths are the unstrained crystal's, and the bare levels the strained film's.", "hse06_gap_eV": 5.6, "r2scan_rvv10_gap_without_spin_orbit_coupling_eV": 4.47, "spin_orbit_coupling_included": true, "bare_ionisation_energy_eV": 8.02, "bare_electron_affinity_eV": 2.42}, "fit": "2 cells of LaOCl(001) on 2 of VFeSb(100), with [1-10] along [001], in 32.9 Å² and 84 atoms; the film is strained by −1.0% and −1.0% in the plane and +1.4% along its normal", "values": {"valence_offset_eV": -3.62, "conduction_offset_eV": 0.54, "work_of_separation_J_per_m2": 1.07, "shortest_distance_across_A": 2.4, "interface_dipole_eV": -0.21, "alignment": "straddling (type I), with the lower conduction edge in VFeSb and the higher valence edge in VFeSb"}, "standard_errors": {}, "definitions": {"valence_offset_eV": "The film's valence edge less the substrate's.", "conduction_offset_eV": "The film's conduction edge less the substrate's.", "work_of_separation_J_per_m2": "The energy to part the interface into two relaxed slabs, with the film still strained.", "shortest_distance_across_A": "The shortest distance between an atom of the substrate and one of the film.", "interface_dipole_eV": "How far joining raises the film's levels against the substrate's, from where a common vacuum level puts them."}, "search": ["the learned potential PET-MAD, with D3's dispersion, relaxed 32 placings, and has a work of separation of 1.14 J/m² for this one", "VFeSb(100) is made neutral by a partly filled outer plane, and ends, before relaxing and in 2 cells of its face, in Fe, V₂Sb₂ at 1.4 Å, Fe₂ at 2.9 Å", "LaOCl ends, before relaxing and in one cell of its face, in Cl, La at 1.3 Å, O₂ at 2.5 Å"], "other_endings": [], "bonding": "shortest distance across 2.40 Å (Cl–Fe, the film's atom first); contacts within 1.17 times their covalent radii and 0.7 Å of both atoms' shortest: Cl–Fe 6.1 per nm² at 2.40 Å, Cl–V 6.1 per nm² at 2.56 Å, La–Sb 6.1 per nm² at 3.77 Å", "structure": {"cell_A": [[4.058, 4.058, 0.0], [-4.058, 4.058, 0.0], [0.0, 0.0, 56.0]], "symbols": "Fe V Sb V Sb Fe Fe V Sb V Sb Fe Fe V Sb V Sb Fe Fe V Sb V Sb Fe Fe V Sb V Sb Fe Fe V Sb V Sb Fe Fe V Sb V Sb Fe Fe V Sb V Sb Fe Cl La O O La Cl Cl La O O La Cl Cl La O O La Cl Cl La O O La Cl Cl La O O La Cl Cl La O O La Cl", "substrate_atoms": 48, "positions_from_the_learned_potential_A": [[-0.0, 6.09, 6.58], [-1.72, 6.09, 7.88], [-0.01, 3.74, 7.5], [1.7, 6.09, 7.88], [-0.01, 0.32, 7.5], [-2.03, 4.06, 9.12], [2.02, 4.06, 9.12], [-0.0, 0.0, 10.5], [-2.03, 2.03, 10.6], [0.0, 4.06, 10.5], [2.03, 2.03, 10.6], [-0.0, 6.09, 11.99], [0.0, 2.03, 11.99], [2.03, 2.03, 13.43], [-0.0, 4.06, 13.43], [-2.03, 2.03, 13.43], [0.0, 0.0, 13.43], [-2.03, 4.06, 14.86], [2.03, 4.06, 14.86], [-4.06, 4.06, 16.3], [-2.03, 2.03, 16.3], [0.0, 4.06, 16.3], [2.03, 2.03, 16.3], [0.0, 6.09, 17.73], [0.0, 2.03, 17.73], [2.03, 2.03, 19.16], [0.0, 4.06, 19.16], [-2.03, 2.03, 19.16], [0.0, 0.0, 19.16], [-2.03, 4.06, 20.6], [2.03, 4.06, 20.6], [-4.06, 4.06, 22.03], [-2.03, 2.03, 22.03], [0.0, 4.06, 22.03], [2.03, 2.03, 22.03], [0.0, 6.09, 23.47], [0.0, 2.03, 23.47], [-2.02, 6.08, 24.92], [0.01, 4.05, 24.88], [-2.03, 2.03, 24.92], [-0.0, 0.01, 24.88], [-2.03, 4.06, 26.32], [2.03, 4.06, 26.33], [0.0, 0.16, 27.67], [1.81, 6.09, 27.84], [0.01, 3.9, 27.67], [-1.8, 6.08, 27.84], [0.0, 2.03, 28.87], [-2.0, 2.03, 49.42], [0.03, 4.06, 48.0], [-2.0, 4.06, 46.76], [0.03, 2.03, 46.76], [-2.0, 2.03, 45.54], [0.02, 4.06, 44.18], [-2.01, 2.03, 42.35], [0.02, 4.06, 41.0], [-2.01, 4.06, 39.77], [0.02, 2.03, 39.77], [-2.01, 2.03, 38.54], [0.02, 4.06, 37.19], [-2.01, 2.03, 35.36], [0.02, 4.07, 34.06], [-2.0, 4.06, 32.8], [0.03, 2.03, 32.8], [-2.0, 2.03, 31.59], [0.03, 3.98, 30.22], [-2.0, 6.09, 49.42], [-4.03, 4.06, 48.0], [2.06, 4.06, 46.76], [0.03, 6.09, 46.76], [-2.0, 6.09, 45.54], [-4.03, 4.06, 44.18], [-2.01, 6.09, 42.35], [-4.03, 4.06, 41.0], [2.05, 4.06, 39.77], [0.02, 6.09, 39.77], [-2.01, 6.09, 38.54], [-4.03, 4.06, 37.19], [-2.01, 6.09, 35.36], [-4.03, 4.06, 34.05], [2.06, 4.06, 32.8], [0.03, 6.09, 32.78], [-2.01, 6.09, 31.59], [0.02, 0.08, 30.21]], "relaxed_positions_A": [[-0.0, 6.09, 6.58], [-1.72, 6.09, 7.88], [-0.01, 3.74, 7.5], [1.7, 6.09, 7.88], [-0.01, 0.32, 7.5], [-2.03, 4.06, 9.12], [2.02, 4.06, 9.12], [-0.0, 0.0, 10.5], [-2.03, 2.03, 10.6], [0.0, 4.06, 10.5], [2.03, 2.03, 10.6], [0.0, 6.09, 11.99], [0.0, 2.03, 11.99], [2.03, 2.03, 13.43], [0.0, 4.06, 13.43], [-2.03, 2.03, 13.43], [0.0, 0.0, 13.43], [-2.03, 4.06, 14.86], [2.03, 4.06, 14.86], [-4.06, 4.06, 16.3], [-2.03, 2.03, 16.3], [0.0, 4.06, 16.3], [2.03, 2.03, 16.3], [0.0, 6.09, 17.73], [0.0, 2.03, 17.73], [2.03, 2.03, 19.16], [0.0, 4.06, 19.16], [-2.03, 2.03, 19.16], [0.0, 0.0, 19.16], [-2.03, 4.06, 20.6], [2.03, 4.06, 20.6], [-4.06, 4.06, 22.03], [-2.03, 2.03, 22.03], [0.0, 4.06, 22.03], [2.03, 2.03, 22.03], [0.0, 6.09, 23.47], [0.0, 2.03, 23.47], [-2.02, 6.09, 24.93], [0.0, 4.06, 24.88], [-2.03, 2.03, 24.93], [0.0, -0.0, 24.88], [-2.03, 4.06, 26.32], [2.03, 4.06, 26.33], [0.01, 0.14, 27.7], [1.83, 6.09, 27.83], [0.01, 3.92, 27.7], [-1.82, 6.09, 27.83], [0.01, 2.03, 28.89], [-2.01, 2.03, 49.47], [0.02, 4.06, 48.04], [-2.01, 4.06, 46.81], [0.02, 2.03, 46.81], [-2.01, 2.03, 45.58], [0.01, 4.06, 44.22], [-2.01, 2.03, 42.39], [0.01, 4.06, 41.05], [-2.01, 4.06, 39.81], [0.01, 2.03, 39.81], [-2.01, 2.03, 38.58], [0.01, 4.06, 37.24], [-2.01, 2.03, 35.41], [0.01, 4.06, 34.07], [-2.02, 4.06, 32.84], [0.01, 2.03, 32.83], [-2.01, 2.03, 31.6], [0.01, 4.0, 30.27], [-2.01, 6.09, 49.47], [-4.04, 4.06, 48.04], [2.05, 4.06, 46.81], [0.02, 6.09, 46.81], [-2.01, 6.09, 45.58], [-4.04, 4.06, 44.22], [-2.01, 6.09, 42.39], [-4.04, 4.06, 41.05], [2.04, 4.06, 39.81], [0.01, 6.09, 39.81], [-2.01, 6.09, 38.58], [-4.04, 4.06, 37.24], [-2.01, 6.09, 35.41], [-4.04, 4.06, 34.07], [2.04, 4.06, 32.84], [0.01, 6.09, 32.81], [-2.02, 6.09, 31.6], [0.01, 0.06, 30.27]], "largest_force_eV_per_A": 0.012}, "notes_on_the_results": {"warnings": ["Alone, the slab of VFeSb has states deep in its gap, as a face that isn't fully reconstructed does. Its bare levels, the dipole and the work may therefore be far from a real surface's, and so may the line-up where the crystals hardly bond.", "The joined cell has next to no gap in r²SCAN, so the offsets depend on how the states there are filled."]}, "run_times": ["structure search with the learned potential PET-MAD and D3 (84 atoms): 114 s on 16 vCPUs (AMD EPYC).", "r²SCAN+rVV10 potentials and edges of a bulk crystal in our DFT code, 2 runs (3 to 6 atoms): 6 to 7 s each on 16 vCPUs (AMD EPYC, Intel Xeon).", "HSE06 band edges of a bulk crystal in our DFT code, 2 runs (3 to 6 atoms): 8 to 13 s each on 16 vCPUs (AMD EPYC).", "r²SCAN+rVV10 relaxation of a slab in our DFT code, 3 runs (36 to 84 atoms): 77 to 434 s each on 16 vCPUs (Intel Xeon).", "r²SCAN+rVV10 single point of a slab in our DFT code, 3 runs (36 to 84 atoms): 31 to 103 s each on 16 vCPUs (Intel Xeon)."]}